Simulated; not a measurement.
{"formula": "Fr2AuCl4", "space_group": "P4/mmm", "property": "effective masses", "method": {"name": "r²SCAN+rVV10 without spin–orbit coupling or phonons, as the bare bands' conductivity masses, averaged over each edge's carriers at 300 K", "program": "The DFT code and BoltzTraP2 26.3.1"}, "notes": ["A carrier's mass is the harmonic mean over directions.", "The distance to the next band is the least at one k-point, among the states within 0.1 eV of the edge.", "Spin–orbit coupling on its heavy atoms can change the masses markedly.", "The moments are held in their order, which a real crystal may have lost at 300 K. Another order, even of nearly the same energy, can halve or double a heavy mass.", "Values are capped at 50 mₑ. A heavier mass is only rough, and the interpolation's noise can make it far too light.", "The remaining notes are on the crystal's structure and ground state.", "Nearly all the compounds of Fr from which the hull is built are copies of like elements' compounds, so a missing competing phase is likelier than usual.", "Without a U, the gap in r²SCAN+rVV10 of a compound with moments on an open d shell can be several times too narrow.", "r²SCAN+rVV10 can choose the wrong magnetic order, or give one to a crystal that really has none."], "caution": "Some of these results are doubtful; see the notes after them.", "values": {"electron_mass_mₑ": "over 50", "electron_masses_by_direction_mₑ": {"in the ab plane": 34, "along c": "over 50"}, "electron_density_of_states_mass_mₑ": 20, "effective_density_of_conduction_states_at_300_K_per_cm3": 2.2e+21, "distance_to_the_next_conduction_band_of_its_spin_eV": 1.78, "hole_mass_mₑ": 15, "hole_masses_by_direction_mₑ": {"in the ab plane": 10, "along c": "over 50"}, "hole_density_of_states_mass_mₑ": 15, "effective_density_of_valence_states_at_300_K_per_cm3": 1.4e+21, "distance_to_the_next_valence_band_of_its_spin_eV": 1.51}, "structure": {"cell": {"a": 7.669, "c": 4.633}, "sites": [["Fr", "2e", 0, 0.5, 0.5], ["Au", "1a", 0, 0, 0], ["Cl", "4j", 0.225, 0.225, 0]], "relaxed_in": "r²SCAN+rVV10", "starting_structure": "a guess, made by putting other elements into another crystal's structure, with its cell estimated from like compounds, by learned potentials and a fit to DFT's volumes"}, "ground_state": {"method": "r²SCAN+rVV10", "program": "dft", "energy_above_hull_meV_per_atom": 83, "magnetic_order": "antiferromagnetic"}, "notes_on_the_results": {"notes": ["Electrons: 34.2 mₑ in the ab plane and 6300 along c, with a harmonic mean of 51. Their density-of-states mass, with all bands and valleys, is 19.6 mₑ. At the edge's own wavevector, the next band of its spin lies 2.56 eV higher. Among the states within 0.1 eV of the edge, that vertical distance falls to about 1.78 eV.", "Holes: 10.3 mₑ in the ab plane and 28000 along c, with a harmonic mean of 15.4. Their density-of-states mass, with all bands and valleys, is 14.6 mₑ. At the edge's own wavevector, the next band of its spin lies 1.73 eV lower. Among the states within 0.1 eV of the edge, that vertical distance falls to about 1.51 eV.", "The gap of these bands, 0.85 eV, is well under HSE06's, 1.79, so their edges may be other states than the real ones, or have other shapes.", "The magnetic cell is twice as large as the crystal's primitive cell. That folds the bands, so the next band can be the same one, brought from another wavevector."], "on_the_method": {"known_error": "We have no test on magnets or on bands as narrow as its electrons' and holes', whose masses depend strongly on the functional, and whose real carriers often hop as small polarons."}}, "run_times": {"this_property": ["r²SCAN+rVV10 single point with band energies, 5 runs (14 atoms, 72 k-points, spin-polarised): from 55 s (bands at 17 k-points) to 3.8 min (bands at 320 k-points) on 16 vCPUs (Intel Xeon), summing to 9.6 min.", "BoltzTraP2, band interpolation and Boltzmann transport (14 atoms, 4 bands, 73 irreducible k-points): 4 s on 4 vCPUs (Intel Xeon).", "Together these used 2.6 vCPU-hours."]}}